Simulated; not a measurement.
{"property": "nucleation of a metal on a surface: a small cluster, flat against heaped", "metal": "Co", "atoms": 2, "substrate": "bare monoclinic HfO₂(-111)", "series": ["Co clusters on bare monoclinic HfO₂(-111), by the number of atoms", "Clusters of 2 atoms on bare monoclinic HfO₂(-111), by the metal", "Clusters of 2 Co atoms, by the substrate"], "slab": "The slab was cut from the bulk crystal, with 3 trilayers, of which the lowest is held. Its back is bare and relaxed. Its cell has 108 atoms.", "method": "Plane-wave PAW DFT, with a dipole correction, a 2×2 k-mesh and 0.03 eV of Gaussian smearing, from which the energies are extrapolated to none. r²SCAN+rVV10 (cutoff 570 eV) chose the structures. PBEsol (510 eV) and rev-vdW-DF2 (510 eV) relaxed those again wherever they give a value, with no wider search. All are on r²SCAN+rVV10's lattice. HSE06+D3(BJ) (510 eV) gives single points on r²SCAN+rVV10's structures. In the DFT code each final energy had a search for lower electronic states with collinear spins, which doesn't try every magnetic order. There is no spin–orbit, zero-point or thermal term, and no vibrations were calculated. The free atom is in each method's lowest state, which needn't be the real atom's.", "search": "The learned potentials PET-MAD-S v1.6.0 and PET-OMat-S v1.0.0 (with D3) and a third one relaxed 350 random, grown and altered starts, and any that split or came within 4.3 Å of its periodic image was dropped. r²SCAN+rVV10 at 450 eV on a 1×1 k-mesh shifted off Γ began to relax 18 of their low structures, and went on with 9, of which 2 had the full settings. A potential also chose some of the relaxations' steps, but every structure here ends on DFT's own forces (at most 0.06 eV/Å, or 0.08 in the other relaxed methods).", "definitions": "A cluster is heaped if an atom sits on top of others, or stands over 1.2 Å above one and clearly further from the slab, so an upright one counts. Any other is called flat, and can be tilted, puckered or even three-dimensional. Either may be a saddle. One under which a bond of the slab has parted counts apart, as reacted. Reactions, alloying and defects weren't searched for. But for their difference, the energies are of the lower of flat and heaped, and a positive binding is a gain.", "known_errors": "This method missed our own marks against measurements. In r²SCAN+rVV10, dimers' binding on metals had a median error of 47% (0.09 eV; always guessing the measured median gives 34%), too strong in 6 of 14, with the right sign in 10 of 11 changes over 0.1 eV. Lone atoms' binding, nearly all on metals, had a median error of 26% (0.53 eV; always guessing the measured median gives 15%), too strong in 21 of 26, with the right sign in 48 of 62 changes over 0.1 eV. Whether the flat cluster of six is the lower gave the observed wetting in 50 of 59 pairs, and wrongly said 'wets' in 9 and 'does not wet' in 0, while guessing that metals alone are wetted gets 50. No nitride, silica or passivated face was among these. A search of twice the effort from another seed, on 25 random pairs of this sort, ended over 0.1 eV lower for 8 of 129 structures and as much higher for 1 (by at most 1.2 eV, or 11% of that one's binding against free atoms). It found 6 forms that the first hadn't, and missed 3. With a denser mesh (and a metal one layer thicker) or a wider sheet, the binding per atom of 12 clusters of four against free atoms moved by at most 0.09 eV (2%). Heaped less flat moved by at most 0.11 eV (10% of its mean size), but for one case whose new search missed the lowest heap, by 2.0 eV.", "doubts": ["Some of these results are doubtful; see the notes after them."], "energies_eV": {"binding per atom, against lone adatoms": {"r²SCAN+rVV10": 0.66, "PBEsol": 1.03, "rev-vdW-DF2": 0.93, "HSE06+D3(BJ)": 0.59}, "binding of the last atom, against a lone adatom": {"r²SCAN+rVV10": 1.32, "PBEsol": 2.06, "rev-vdW-DF2": 1.85, "HSE06+D3(BJ)": 1.18}, "energy per atom over the bulk metal": {"r²SCAN+rVV10": 2.15, "PBEsol": 2.68, "rev-vdW-DF2": 2.47}, "binding per atom, against free atoms": {"r²SCAN+rVV10": 2.74, "PBEsol": 3.14, "rev-vdW-DF2": 2.7, "HSE06+D3(BJ)": 2.13}}, "agreement_on_the_sign": {"binding per atom, against lone adatoms": "all 4 methods agree"}, "forms_not_found": {"heaped": "Of the heaped structures that r²SCAN+rVV10 followed, 7 became flat."}, "reacted_over_the_lowest_intact_in_r²SCAN+rVV10_eV": 0.07, "structures_in_r²SCAN+rVV10": {"surface_cell_ang": [[11.87, 0.0], [-4.94, 11.03]], "flat": {"shape": "a line", "raised_atoms": 0, "distances_between_neighbours_ang": [2.4], "each_atom's_nearest_in_the_slab_ang": ["O 2.01, O 2.16", "O 1.99"], "heights_over_the_clean_slab's_highest_atom_but_H_ang": [0.63, 0.98], "largest_move_of_a_slab_atom_but_H_ang": 0.33, "bader_charge_e": 0.28, "atoms'_Hirshfeld_moments_muB": [2.1, 2.0], "moment_of_the_cell_muB": 4.0, "highest_filled_and_lowest_empty_level_on_the_mesh_from_the_vacuum_eV": [-4.5, -2.94], "binding_within_the_cluster_lifted_off_and_frozen_eV": 1.87, "binding_of_that_frozen_cluster_to_the_slab_eV": 3.61, "distance_to_its_periodic_image_ang": 10.0, "atoms_from_its_middle_ang": ["Co -0.88 0.80 -0.18", "Co 0.88 -0.80 0.18"], "nearest_slab_atoms_ang": ["O 1.79 -1.86 -1.23", "O -1.17 2.69 -0.78", "O -1.37 0.48 -2.25", "Hf -0.18 -1.32 -2.16", "Hf 0.02 2.07 -2.35", "Hf 2.94 0.17 -1.67", "Hf -3.34 -0.15 -1.99", "O 1.84 2.08 -1.30", "O 1.10 0.19 -2.94", "O -2.10 -1.88 -1.84"]}, "reacted": {"shape": "a line", "distances_between_neighbours_ang": [2.24], "each_atom's_nearest_in_the_slab_ang": ["O 1.88", "O 1.98"], "heights_over_the_clean_slab's_highest_atom_but_H_ang": [0.87, 0.77], "slab_bonds_parted": {"Hf–O": 1}, "largest_move_of_a_slab_atom_but_H_ang": 1.33, "bader_charge_e": 0.33, "atoms'_Hirshfeld_moments_muB": [2.0, 2.1], "moment_of_the_cell_muB": 4.0, "highest_filled_and_lowest_empty_level_on_the_mesh_from_the_vacuum_eV": [-4.3, -2.83], "distance_to_its_periodic_image_ang": 10.3, "atoms_from_its_middle_ang": ["Co 0.83 0.75 0.05", "Co -0.83 -0.75 -0.05"], "nearest_slab_atoms_ang": ["O 0.39 2.41 -0.72", "O -2.58 -1.28 -0.80", "O 0.16 -2.43 -1.25", "Hf 1.47 -0.94 -1.89", "O -0.48 -0.18 -2.72", "Hf -1.61 -2.20 -2.37", "Hf -1.05 1.78 -2.08", "O 3.42 2.30 -0.80", "Hf 1.97 3.35 -1.70", "O -2.99 1.22 -1.71"]}}, "states_in_HSE06+D3(BJ)": {"flat": {"moment_of_the_cell_muB": 4.0, "highest_filled_and_lowest_empty_level_on_the_mesh_from_the_vacuum_eV": [-5.17, -2.36]}, "clean slab": {"band_edges_from_the_vacuum_on_a_2x2_mesh_through_Gamma_eV": [-7.52, -1.91]}}, "lone_adatom": {"binding_against_the_free_atom_eV": {"r²SCAN+rVV10": 2.08, "PBEsol": 2.11, "rev-vdW-DF2": 1.78, "HSE06+D3(BJ)": 1.53}, "in_r²SCAN+rVV10": {"each_atom's_nearest_in_the_slab_ang": ["O 1.92"], "heights_over_the_clean_slab's_highest_atom_but_H_ang": [0.78], "largest_move_of_a_slab_atom_but_H_ang": 0.2, "bader_charge_e": 0.18, "atoms'_Hirshfeld_moments_muB": [2.7], "moment_of_the_cell_muB": 3.0, "highest_filled_and_lowest_empty_level_on_the_mesh_from_the_vacuum_eV": [-4.53, -2.75]}}, "free_atom's_unpaired_electrons": {"r²SCAN+rVV10": 3.0, "PBEsol": 3.0, "rev-vdW-DF2": 3.0, "HSE06+D3(BJ)": 3.0}, "bulk_metal_cohesive_energy_eV": {"r²SCAN+rVV10": 4.89, "PBEsol": 5.82, "rev-vdW-DF2": 5.17}, "fcc_Co_over_the_hcp_that_is_the_reference_eV": {"r²SCAN+rVV10": -0.04, "PBEsol": 0.02, "rev-vdW-DF2": 0.02}, "clean_slab_in_r²SCAN+rVV10": {"band_edges_from_the_vacuum_on_a_2x2_mesh_through_Gamma_eV": [-6.84, -2.35]}, "notes_on_the_results": {"doubts": ["With 1 Co a reacted structure lies lower in r²SCAN+rVV10, so the intact ones that the energies use are only metastable."]}, "run_times": ["relaxations with a learned potential, and not DFT, 5 runs (109 to 110 atoms): 1 to 13 s each on one shared H100.", "search for a cluster's structures on the learned potential PET-MAD-S v1.6.0, 2 runs (109 to 110 atoms): 424 to 953 s each on 8 vCPUs (AMD EPYC).", "search for a cluster's structures on the learned potential PET-OMat-S v1.0.0, 2 runs (109 to 110 atoms): 190 to 475 s each on 8 vCPUs (AMD EPYC).", "r²SCAN+rVV10 points of a first look at a cluster, in the DFT code, 11 runs (109 to 110 atoms): 237 to 1,301 s each on 8 vCPUs (AMD EPYC, Intel Xeon).", "r²SCAN+rVV10 points of a first look at a cluster (first steps chosen on PET-MAD-S v1.6.0, corrected to them), in the DFT code, 8 runs (109 to 110 atoms): 372 to 639 s each on 8 vCPUs (AMD EPYC).", "r²SCAN+rVV10 points of a first look at a cluster (first steps chosen on PET-OMat-S v1.0.0, corrected to them), in the DFT code, 11 runs (109 to 110 atoms): 369 to 1,207 s each on 8 vCPUs (AMD EPYC).", "r²SCAN+rVV10 points that relax a cluster, in the DFT code, 4 runs (109 to 110 atoms): 213 to 565 s each on 8 vCPUs (AMD EPYC).", "r²SCAN+rVV10 points that relax a cluster (first steps chosen on PET-OMat-S v1.0.0, corrected to them), in the DFT code, 5 runs (109 to 110 atoms): 286 to 1,886 s each on 8 vCPUs (AMD EPYC).", "r²SCAN+rVV10 points that relax a cluster (first steps chosen on PET-MAD-S v1.6.0, corrected to them), in the DFT code, 5 runs (109 to 110 atoms): 276 to 2,846 s each on 8 vCPUs (AMD EPYC).", "r²SCAN+rVV10 points that relax a cluster, with the search for lower states, in the DFT code, 2 runs (109 to 110 atoms): 1,182 to 2,070 s each on 16 vCPUs (AMD EPYC).", "r²SCAN+rVV10 points that relax a cluster, with the search for lower states (first steps chosen on PET-OMat-S v1.0.0, corrected to them), in the DFT code, 2 runs (109 to 110 atoms): 754 to 1,648 s each on 16 vCPUs (AMD EPYC).", "PBEsol points that relax a cluster, with the search for lower states, in the DFT code, 2 runs (109 to 110 atoms): 806 to 1,342 s each on 16 vCPUs (AMD EPYC).", "rev-vdW-DF2 points that relax a cluster, with the search for lower states, in the DFT code, 2 runs (109 to 110 atoms): 781 to 791 s each on 16 vCPUs (AMD EPYC).", "HSE06+D3(BJ) single point of a cluster on its slab, with the search for lower states, in the DFT code (110 atoms): 197 s on one H100.", "r²SCAN+rVV10 single points of a cluster lifted off its slab, with the search for lower states, in the DFT code (2 atoms): 336 s on 8 vCPUs (AMD EPYC).", "r²SCAN+rVV10 relaxation of a clean slab (108 atoms): 353 s on 16 vCPUs (AMD EPYC).", "test of whether clusters break a slab's bonds, on the learned potential PET-MAD-S v1.6.0 (112 atoms): 293 s on 4 vCPUs (AMD EPYC).", "test of whether clusters break a slab's bonds, on the learned potential PET-OMat-S v1.0.0 (112 atoms): 170 s on 4 vCPUs (AMD EPYC).", "drawing of a cluster's random starts, 14 runs (109 to 114 atoms): 2 to 3 s each on 4 vCPUs (AMD EPYC).", "PBEsol relaxation of a clean slab, 2 runs (108 atoms): 50 to 159 s each on 16 vCPUs (AMD EPYC).", "rev-vdW-DF2 relaxation of a clean slab, 2 runs (108 atoms): 60 to 187 s each on 16 vCPUs (AMD EPYC).", "HSE06+D3(BJ) single point of a cluster on its slab, with the search for lower states, in the DFT code (109 atoms): 151 s on one H200.", "r²SCAN+rVV10 single point of a clean slab, with the search for lower states, in the DFT code (108 atoms): 292 s on 16 vCPUs (AMD EPYC).", "r²SCAN+rVV10 states of a free atom in the DFT code (1 atoms): 275 s on 8 vCPUs (AMD EPYC).", "r²SCAN+rVV10 relaxation of a bulk metal in the DFT code, 2 runs (1 to 2 atoms): 14 to 17 s each on 8 vCPUs (AMD EPYC).", "r²SCAN+rVV10 single point of a clean slab, for its band edges, in the DFT code (108 atoms): 10 s on one H200.", "PBEsol single point of a clean slab, with the search for lower states, in the DFT code (108 atoms): 125 s on 16 vCPUs (AMD EPYC).", "PBEsol states of a free atom in the DFT code (1 atoms): 52 s on 8 vCPUs (AMD EPYC).", "PBEsol relaxation of a bulk metal in the DFT code, 2 runs (1 to 2 atoms): 7 to 13 s each on 8 vCPUs (AMD EPYC).", "rev-vdW-DF2 single point of a clean slab, with the search for lower states, in the DFT code (108 atoms): 132 s on 16 vCPUs (AMD EPYC).", "rev-vdW-DF2 states of a free atom in the DFT code (1 atoms): 67 s on 8 vCPUs (AMD EPYC).", "rev-vdW-DF2 relaxation of a bulk metal in the DFT code, 2 runs (1 to 2 atoms): 10 to 15 s each on 8 vCPUs (AMD EPYC).", "HSE06+D3(BJ) single point of a clean slab, with the search for lower states, in the DFT code (108 atoms): 84 s on one H200.", "HSE06+D3(BJ) states of a free atom in the DFT code (1 atoms): 136 s on 8 vCPUs (AMD EPYC).", "HSE06+D3(BJ) single point of a clean slab, for its band edges, in the DFT code (108 atoms): 15 s on one H200."]}